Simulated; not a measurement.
{"formula": "Ti6AgBi2", "space_group": "P-62m", "property": "magnetic ground state among collinear orders", "method": {"name": "r²SCAN", "program": "dft", "known_error": "On metals with no moment on V to Ni or in an f shell in our tests, it told rightly whether a magnet has a net moment or is an antiferromagnet in 4 of 7, gave moments to 7 of 18 that have no magnetic order, and made weak magnets' moments several times too large. Its competing phases and elements may have used any of our builds. Put on one zero, their energies agreed within 0.13 meV per atom in nine of ten, but about one magnetic run in fifty ended in another state."}, "notes": ["The moments are spins alone, and a site's is that within a sphere whose radius is about 0.4 of its atom's shortest bond.", "A label such as Ti1 counts that element's sites, in the structure's order.", "The values with spin–orbit coupling rest on a further run, with no atom moved and the spins started along c. All the others leave it out."], "caution": "Some of these results are doubtful; see the notes after them.", "structure": {"cell": {"a": 7.401, "c": 3.657}, "sites": [["Ti", "3f", 0.3956, 0, 0], ["Ti", "3g", 0.752, 0, 0.5], ["Ag", "1a", 0, 0, 0], ["Bi", "2d", "1/3", "2/3", 0.5]], "relaxed_in": "r²SCAN", "starting_structure": "a guess, made by putting other elements into a known structure and scaling its cell"}, "values": {"magnetic_order": "antiferromagnetic", "kind_of_order_is_decided_in_this_method": false, "net_moment_μB_per_formula_unit": 0.0, "site_moments_μB": {"Ti1": [0.49, -0.49, 0.35, -0.35], "Ti2": [0.07, -0.07, 0.04, -0.04]}, "with_spin_orbit": {"sizes_of_spin_moments_μB": {"Ti": {"from": 0.04, "to": 0.52}}}, "without_it_on_the_same_k_points": {"sizes_of_spin_moments_μB": {"Ti": {"from": 0.05, "to": 0.5}}}, "list_of_orders": [{"order": "the ground state's order (spins opposed in none of the Ti1–Ti1 pairs at 3.66 Å and 2/3 at 3.94 Å)", "energy_meV_per_magnetic_atom": -3.1}, {"order": "parallel spins (0.3 μB on Ti)", "energy_meV_per_magnetic_atom": 0}, {"order": "spins opposed in all of the Ti1–Ti1 pairs at 3.66 Å and 2/3 at 3.94 Å", "energy_meV_per_magnetic_atom": 0.1}, {"order": "no moments", "energy_meV_per_magnetic_atom": 3.6}]}, "ground_state": {"method": "r²SCAN", "program": "dft", "energy_above_hull_meV_per_atom": 143}, "notes_on_the_results": {"notes": ["By their coarse meshes of k-points, the list's energies can be several meV off.", "The magnetic order is undecided, since the lowest states are too close to rank with confidence. One of them has a net moment of 1.2 μB per formula unit, and the values are for another. Spins are parallel out to 3.66 Å, and opposed in 2/3 of the Ti1–Ti1 pairs at 3.94 Å and in none at 5.07 Å. The spins form (100) layers 1.3 to 2.5 Å apart, three up and three down. DFT often gives a metal weak moments that the real one lacks, so this one's may not be real.", "This is the lowest state found from seven collinear starts. The list's distances and energies, per magnetic atom, are from rougher runs with fewer k-points, on the structure relaxed from parallel spins. With the full k-points, and relaxed only where that promised a gain, this state lies 3.3 meV per magnetic atom below parallel spins. Relaxing this order promised next to no gain, so its structure is the one to which the parallel start relaxed. The atoms that count as magnetic here are half of the Ti."]}}